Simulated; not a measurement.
{"material": "Cmcm BaPd(111) on C2/m Ga₄GeO₈(001)", "family": "metals on semiconductors and insulators", "design": {"substrate": "Ga4GeO8", "film": "BaPd", "fit": 1}, "method": "One abrupt interface between two stoichiometric slabs in vacuum, at 0 K, with the film strained to the substrate. Indices are on the axes of each space group's standard setting. Each crystal was relaxed beforehand in r²SCAN+rVV10 in VASP. The learned potential PET-MAD ranked its faces and endings, and with D3 chose the arrangement, and but for magnetic metals and some other magnets set the film's thinning and inner displacements and each slab's far face, which DFT holds as they are. r²SCAN+rVV10 in our DFT code (PAW, 480 eV, dipole correction) relaxed up to 6 Å on each side of the interface, and the same atoms of each slab alone, for up to three pairs of endings. The values are those of the pair with the highest work of separation less the cost of its two cuts, which is the potential's less what the bare slabs gain in DFT. Band edges are those of the unstrained bulk crystals in HSE06, plus any spin–orbit shift from r²SCAN in VASP, lined up by the atoms' potentials in each slab's middle, and followed to the interface along any field there.", "check_against_measurements": {"summary": "The barriers were compared with published measurements on 249 pairs, whatever face was measured and with a pair's two barriers related by its measured gap, and were 0.45 eV off for electrons and 0.53 for holes (root mean square), with the largest misses on wide gaps. Their differences between two substrates under one metal beat predicting none, though for electrons only narrowly without the gaps of over 5 eV, but those between two metals on one substrate didn't: they were 0.44 eV off against 0.38, though 70% of those measured at 0.2 eV or more had the right sign. The works were compared with those of 62 pairs, mostly from liquid drops on ceramics or glass and then raised by 28% (the median by which the solid metals' calculated surface energies exceed their liquids' measured surface tensions), and were 0.76 J/m² too high on average, most of all on nitrides, SiC and diamond, and their differences were worse than predicting none (1.04 against 0.54 J/m²). The dipole is unchecked. Where two metals' barriers were calculated to differ by 0.65 eV or more, the measured difference was typically a third of that, so a ranking of metals is the calculation's, and may not hold in real contacts. The 25 electron barriers that were calculated at 0.6 eV or less, with 1.5 eV or more for holes, were 0.5 eV too low on average. About a fifth of the library was added after this comparison: most of its magnets, ordered alloys and semimetals, every crystal of over 24 atoms, and those with Pr, Nd or a noble gas. Eleven electron barriers with those metals, seven of them Cr's, were then 0.77 eV off, or 0.43 without Cr on BN, which was 2.2 eV too low. Three more were stopped unfinished.", "properties": {"electron barrier": {"bar": "missed, with an error in a change of substrate of 0.63 eV, against a bar of 0.40 and 1.31 for predicting no change", "least_change_taken_as_resolved": "0.65 eV"}, "hole barrier": {"bar": "missed, with an error in a change of substrate of 0.80 eV, against a bar of 0.40 and 1.71 for predicting no change", "least_change_taken_as_resolved": "0.8 eV"}}, "failed": {"a barrier's change between two metals on one substrate": "an error of 0.44 eV, against a bar of 0.40 and 0.38 for predicting no change", "work of separation": "an error in a change of 1.04 J/m², against a bar of 0.45 and 0.54 for predicting no change"}}, "known_limit": "Against measurements of liquid metals on crystals with a gap, this method's works of separation did worse than predicting no change. They are those of ideal, clean faces, and can be many times the measured ones, above all on diamond, SiC and nitrides. Our DFT code often warns that a k-mesh, which is shifted off Γ, lacks the crystal's symmetry. For 107 bulk crystals with that warning, the HSE06 gaps were within 0.1 eV of VASP's. Its effect on the slabs is untested.", "warnings": ["Nothing tests how far the two crystals would react in time, or whether this interface could be grown. Other faces, endings or oxygen contents can give very different values."], "substrate": {"formula": "Ga4GeO8", "space_group": "C2/m", "lattice_lengths_A": [12.183, 3.007, 9.402], "face": "(001)", "cells_in_the_ending": 1, "outer_planes_before_relaxing": "O, Ga at 0.8 Å, GaO at 1.3 Å, O at 1.9 Å", "on_the_relaxed_bare_face": "each element's outermost atom lies at a depth of 0.0 Å for O, 0.9 Å for Ga and 3.5 Å for Ge", "hse06_gap_eV": 4.25, "r2scan_rvv10_gap_without_spin_orbit_coupling_eV": 3.02, "spin_orbit_coupling_included": true, "bare_ionisation_energy_eV": 9.16, "bare_electron_affinity_eV": 4.91}, "film": {"formula": "BaPd", "space_group": "Cmcm", "lattice_lengths_A": [4.395, 11.812, 4.611], "face": "(111)", "cells_in_the_ending": 1, "outer_planes_before_relaxing": "BaPd, BaPd at 1.0 Å", "on_the_relaxed_bare_face": "each element's outermost atom lies at a depth of 0.0 Å for Ba and 0.3 Å for Pd", "note": "The lattice lengths are the unstrained crystal's, and the bare levels the strained film's.", "bare_work_function_eV": 2.62}, "fit": "1 cell of BaPd(111) on 2 of Ga₄GeO₈(001), with [1-10] along [010], in 36.6 Å² and 94 atoms; the film is strained by −1.4% and −4.6% in the plane and +3.8% along its normal", "values": {"electron_barrier_eV": 0.83, "hole_barrier_eV": 3.42, "work_of_separation_J_per_m2": 1.8, "shortest_distance_across_A": 2.55, "interface_dipole_eV": -3.12}, "standard_errors": {}, "definitions": {"electron_barrier_eV": "The substrate's conduction edge less the Fermi level.", "hole_barrier_eV": "The Fermi level less the substrate's valence edge.", "work_of_separation_J_per_m2": "The energy to part the interface into two relaxed slabs, with the film still strained.", "shortest_distance_across_A": "The shortest distance between an atom of the substrate and one of the film.", "interface_dipole_eV": "How far joining raises the film's levels against the substrate's, from where a common vacuum level puts them."}, "search": ["the learned potential PET-MAD, with D3's dispersion, relaxed 32 placings, and has a work of separation of 1.87 J/m² for this one", "Ga₄GeO₈ ends, before relaxing and in one cell of its face, in O, Ga at 0.8 Å, GaO at 1.3 Å, O at 1.9 Å", "BaPd ends, before relaxing and in one cell of its face, in BaPd, BaPd at 1.0 Å"], "other_endings": [], "bonding": "shortest distance across 2.55 Å (Ba–O, the film's atom first); contacts within 1.17 times their covalent radii and 0.7 Å of both atoms' shortest: Ba–O 13.6 per nm² at 2.55–2.82 Å, Pd–Ga 5.5 per nm² at 2.57–2.58 Å", "structure": {"cell_A": [[-6.014, 0.0, 0.0], [1.504, -6.091, 0.0], [0.0, 0.0, 48.0]], "symbols": "O Ga O Ga O O Ge O O Ga O Ga O O Ga O Ga O O Ge O O Ga O Ga O O Ga O Ga O O Ge O O Ga O Ga O O Ga O Ga O O Ge O O Ga O Ga O O Ga O Ga O O Ge O O Ga O Ga O O Ga O Ga O O Ge O O Ga O Ga O Pd Ba Ba Pd Pd Ba Ba Pd Pd Ba Ba Pd Pd Ba Ba Pd", "substrate_atoms": 78, "positions_from_the_learned_potential_A": [[0.0, -4.79, 6.81], [0.0, -3.31, 7.83], [0.0, -1.39, 7.51], [-4.51, -0.25, 7.72], [-4.51, -3.44, 8.89], [-0.0, -5.7, 9.57], [-4.51, -4.7, 10.31], [-0.0, -3.65, 10.92], [-4.51, -5.51, 11.97], [0.0, -2.74, 12.48], [-4.51, -1.73, 12.66], [0.0, -5.92, 13.09], [-0.0, -4.01, 13.87], [0.0, -0.05, 14.45], [-4.51, -4.22, 15.22], [-4.51, -2.33, 15.66], [-0.0, -1.31, 15.83], [-0.0, -4.64, 16.34], [0.0, -0.44, 17.46], [0.0, -5.41, 18.0], [-4.51, -4.29, 18.54], [-4.51, -0.09, 19.66], [-4.51, -3.42, 20.17], [0.0, -2.41, 20.35], [0.0, -0.51, 20.78], [-4.51, -4.69, 21.55], [-4.51, -0.73, 22.14], [0.0, -4.9, 22.91], [0.0, -3.01, 23.34], [-4.51, -1.99, 23.52], [-4.51, -5.34, 24.05], [-4.51, -1.14, 25.18], [-1.5, -6.08, 25.66], [0.02, -4.98, 26.23], [-0.03, -0.85, 27.44], [0.04, -4.09, 27.84], [-4.49, -3.04, 28.02], [-4.44, -1.11, 28.4], [0.12, -5.29, 29.23], [-3.0, -4.79, 6.81], [-3.01, -3.31, 7.83], [-3.01, -1.39, 7.51], [-1.5, -0.25, 7.72], [-1.5, -3.44, 8.89], [-3.01, -5.7, 9.57], [-1.5, -4.7, 10.31], [-3.01, -3.65, 10.92], [-1.5, -5.51, 11.97], [-3.01, -2.74, 12.48], [-1.5, -1.73, 12.66], [-3.01, -5.92, 13.09], [-3.01, -4.01, 13.87], [-3.01, -0.05, 14.45], [-1.5, -4.22, 15.22], [-1.5, -2.33, 15.66], [-3.01, -1.31, 15.83], [-3.01, -4.64, 16.34], [-3.01, -0.44, 17.46], [-3.01, -5.41, 18.0], [-1.5, -4.29, 18.54], [-1.5, -0.09, 19.66], [-1.5, -3.42, 20.17], [-3.01, -2.41, 20.35], [-3.01, -0.51, 20.78], [-1.5, -4.69, 21.55], [-1.5, -0.73, 22.14], [-3.01, -4.9, 22.91], [-3.01, -3.01, 23.34], [-1.5, -1.99, 23.52], [-1.51, -5.32, 24.04], [-1.5, -1.14, 25.17], [-0.01, -0.03, 25.7], [-3.02, -5.0, 26.27], [-2.97, -0.78, 27.31], [-3.03, -4.14, 27.91], [-1.5, -3.15, 28.2], [-1.6, -1.04, 28.55], [-3.03, -5.42, 29.25], [-1.64, -1.38, 40.92], [-1.55, -4.59, 41.19], [-4.63, -2.08, 40.4], [-4.56, -5.29, 40.13], [-0.08, -3.88, 38.21], [-1.57, -1.02, 37.86], [-3.11, -4.65, 37.25], [-4.62, -1.8, 37.01], [0.03, -0.46, 34.98], [-0.03, -3.68, 34.81], [-3.02, -1.23, 34.02], [-3.05, -4.5, 33.9], [-4.61, -3.05, 32.17], [-5.98, -0.06, 31.29], [-1.46, -4.05, 30.84], [-3.1, -1.6, 30.56]], "relaxed_positions_A": [[0.0, -4.79, 6.81], [0.0, -3.31, 7.83], [0.0, -1.39, 7.51], [-4.51, -0.25, 7.72], [-4.51, -3.44, 8.89], [-0.0, -5.7, 9.57], [-4.51, -4.7, 10.31], [-0.0, -3.65, 10.92], [-4.51, -5.51, 11.97], [0.0, -2.74, 12.48], [-4.51, -1.73, 12.66], [0.0, -5.92, 13.09], [0.0, -4.01, 13.87], [0.0, -0.05, 14.45], [-4.51, -4.22, 15.22], [-4.51, -2.33, 15.66], [0.0, -1.31, 15.83], [0.0, -4.64, 16.34], [0.0, -0.44, 17.46], [0.0, -5.41, 18.0], [-4.51, -4.29, 18.54], [-4.51, -0.09, 19.66], [-4.51, -3.42, 20.17], [0.0, -2.41, 20.35], [0.0, -0.51, 20.78], [-4.51, -4.69, 21.55], [-4.51, -0.73, 22.14], [0.0, -4.9, 22.91], [0.0, -3.01, 23.34], [-4.51, -1.99, 23.52], [-4.51, -5.33, 24.02], [-4.51, -1.12, 25.15], [-1.5, -6.07, 25.66], [0.02, -4.97, 26.2], [-0.04, -0.85, 27.4], [0.04, -4.08, 27.82], [-4.49, -3.02, 27.97], [-4.45, -1.11, 28.36], [0.12, -5.28, 29.21], [-3.0, -4.79, 6.81], [-3.01, -3.31, 7.83], [-3.01, -1.39, 7.51], [-1.5, -0.25, 7.72], [-1.5, -3.44, 8.89], [-3.01, -5.7, 9.57], [-1.5, -4.7, 10.31], [-3.01, -3.65, 10.92], [-1.5, -5.51, 11.97], [-3.01, -2.74, 12.48], [-1.5, -1.73, 12.66], [-3.01, -5.92, 13.09], [-3.01, -4.01, 13.87], [-3.01, -0.05, 14.45], [-1.5, -4.22, 15.22], [-1.5, -2.33, 15.66], [-3.01, -1.31, 15.83], [-3.01, -4.64, 16.34], [-3.01, -0.44, 17.46], [-3.01, -5.41, 18.0], [-1.5, -4.29, 18.54], [-1.5, -0.09, 19.66], [-1.5, -3.42, 20.17], [-3.01, -2.41, 20.35], [-3.01, -0.51, 20.78], [-1.5, -4.69, 21.55], [-1.5, -0.73, 22.14], [-3.01, -4.9, 22.91], [-3.01, -3.01, 23.34], [-1.5, -1.99, 23.52], [-1.51, -5.31, 24.02], [-1.5, -1.12, 25.14], [-0.01, -0.02, 25.7], [-3.02, -5.0, 26.25], [-2.97, -0.78, 27.29], [-3.03, -4.13, 27.9], [-1.5, -3.15, 28.15], [-1.6, -1.03, 28.56], [-3.02, -5.43, 29.22], [-1.64, -1.29, 40.96], [-1.55, -4.5, 41.23], [-4.63, -1.99, 40.44], [-4.55, -5.19, 40.17], [-0.08, -3.79, 38.25], [-1.57, -0.93, 37.91], [-3.11, -4.56, 37.29], [-4.62, -1.71, 37.05], [-0.05, -0.4, 35.01], [-0.05, -3.62, 34.87], [-3.07, -1.16, 34.05], [-3.03, -4.47, 33.94], [-4.56, -3.06, 32.2], [-5.96, -0.01, 31.26], [-1.41, -4.03, 30.83], [-3.15, -1.64, 30.53]], "largest_force_eV_per_A": 0.046}, "run_times": ["structure search with the learned potential PET-MAD and D3 (94 atoms): 300 s on 16 vCPUs (AMD EPYC).", "r²SCAN+rVV10 potentials and edges of a bulk crystal in our DFT code (13 atoms): 10 s on 16 vCPUs (Intel Xeon).", "HSE06 band edges of a bulk crystal in our DFT code (13 atoms): 13 s on 16 vCPUs (Intel Xeon).", "r²SCAN+rVV10 relaxation of a slab in our DFT code, 3 runs (16 to 94 atoms): 50 to 1,067 s each on 16 vCPUs (Intel Xeon).", "r²SCAN+rVV10 single point of a slab in our DFT code, 3 runs (16 to 94 atoms): 33 to 246 s each on 16 vCPUs (Intel Xeon)."]}